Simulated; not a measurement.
{"material": "Pnma NiSi(001) on Pca2₁ HfO₂(100)", "family": "metals on semiconductors and insulators", "design": {"substrate": "HfO2 Pca2_1", "film": "NiSi", "fit": 1}, "method": "One abrupt interface between two stoichiometric slabs in vacuum, at 0 K, with the film strained to the substrate. Indices are on the axes of each space group's standard setting. Each crystal was relaxed beforehand in r²SCAN+rVV10 in VASP. The learned potential PET-MAD ranked its faces and endings, and with D3 chose the arrangement, and but for magnetic metals and some other magnets set the film's thinning and inner displacements and each slab's far face, which DFT holds as they are. r²SCAN+rVV10 in our DFT code (PAW, 480 eV, dipole correction) relaxed up to 6 Å on each side of the interface, and the same atoms of each slab alone, for up to three pairs of endings. The values are those of the pair with the highest work of separation less the cost of its two cuts, which is the potential's less what the bare slabs gain in DFT. Band edges are those of the unstrained bulk crystals in HSE06, plus any spin–orbit shift from r²SCAN in VASP, lined up by the atoms' potentials in each slab's middle, and followed to the interface along any field there.", "check_against_measurements": {"summary": "The barriers were compared with published measurements on 249 pairs, whatever face was measured and with a pair's two barriers related by its measured gap, and were 0.45 eV off for electrons and 0.53 for holes (root mean square), with the largest misses on wide gaps. Their differences between two substrates under one metal beat predicting none, though for electrons only narrowly without the gaps of over 5 eV, but those between two metals on one substrate didn't: they were 0.44 eV off against 0.38, though 70% of those measured at 0.2 eV or more had the right sign. The works were compared with those of 62 pairs, mostly from liquid drops on ceramics or glass and then raised by 28% (the median by which the solid metals' calculated surface energies exceed their liquids' measured surface tensions), and were 0.76 J/m² too high on average, most of all on nitrides, SiC and diamond, and their differences were worse than predicting none (1.04 against 0.54 J/m²). The dipole is unchecked. Where two metals' barriers were calculated to differ by 0.65 eV or more, the measured difference was typically a third of that, so a ranking of metals is the calculation's, and may not hold in real contacts. The 25 electron barriers that were calculated at 0.6 eV or less, with 1.5 eV or more for holes, were 0.5 eV too low on average. About a fifth of the library was added after this comparison: most of its magnets, ordered alloys and semimetals, every crystal of over 24 atoms, and those with Pr, Nd or a noble gas. Eleven electron barriers with those metals, seven of them Cr's, were then 0.77 eV off, or 0.43 without Cr on BN, which was 2.2 eV too low. Three more were stopped unfinished.", "properties": {"electron barrier": {"bar": "missed, with an error in a change of substrate of 0.63 eV, against a bar of 0.40 and 1.31 for predicting no change", "least_change_taken_as_resolved": "0.65 eV"}, "hole barrier": {"bar": "missed, with an error in a change of substrate of 0.80 eV, against a bar of 0.40 and 1.71 for predicting no change", "least_change_taken_as_resolved": "0.8 eV"}}, "failed": {"a barrier's change between two metals on one substrate": "an error of 0.44 eV, against a bar of 0.40 and 0.38 for predicting no change", "work of separation": "an error in a change of 1.04 J/m², against a bar of 0.45 and 0.54 for predicting no change"}}, "known_limit": "Against measurements of liquid metals on crystals with a gap, this method's works of separation did worse than predicting no change. They are those of ideal, clean faces, and can be many times the measured ones, above all on diamond, SiC and nitrides.", "warnings": ["Nothing tests how far the two crystals would react in time, or whether this interface could be grown. Other faces, endings or oxygen contents can give very different values."], "caution": "Some of these results are doubtful; see the notes after them.", "substrate": {"formula": "HfO2", "space_group": "Pca2_1", "lattice_lengths_A": [5.223, 5.015, 5.037], "face": "(100)", "cells_in_the_ending": 1, "outer_planes_before_relaxing": "O, O at 0.5 Å, Hf at 1.1 Å, Hf at 1.4 Å (the cut goes through a plane of O₂, and leaves it partly filled, with O)", "on_the_relaxed_bare_face": "each element's outermost atom lies at a depth of 0.0 Å for O and 0.9 Å for Hf", "hse06_gap_eV": 6.04, "r2scan_rvv10_gap_without_spin_orbit_coupling_eV": 4.95, "spin_orbit_coupling_included": true, "bare_ionisation_energy_eV": 8.8, "bare_electron_affinity_eV": 2.76}, "film": {"formula": "NiSi", "space_group": "Pnma", "lattice_lengths_A": [5.109, 3.329, 5.567], "face": "(001)", "cells_in_the_ending": 1, "outer_planes_before_relaxing": "Si, Ni at 0.6 Å, Ni at 1.3 Å, Si at 1.9 Å", "on_the_relaxed_bare_face": "each element's outermost atom lies at a depth of 0.0 Å for Si and 0.7 Å for Ni", "note": "The lattice lengths are the unstrained crystal's, and the bare levels the strained film's.", "bare_work_function_eV": 4.54}, "fit": "3 cells of NiSi(001) on 2 of HfO₂(100), with [100] along [001], in 50.5 Å² and 144 atoms; the film is strained by +0.4% and −1.4% in the plane and +0.6% along its normal", "values": {"electron_barrier_eV": 1.48, "hole_barrier_eV": 4.56, "work_of_separation_J_per_m2": 1.62, "shortest_distance_across_A": 1.72, "interface_dipole_eV": 0.3}, "standard_errors": {}, "definitions": {"electron_barrier_eV": "The substrate's conduction edge less the Fermi level.", "hole_barrier_eV": "The Fermi level less the substrate's valence edge.", "work_of_separation_J_per_m2": "The energy to part the interface into two relaxed slabs, with the film still strained.", "shortest_distance_across_A": "The shortest distance between an atom of the substrate and one of the film.", "interface_dipole_eV": "How far joining raises the film's levels against the substrate's, from where a common vacuum level puts them."}, "search": ["the learned potential PET-MAD, with D3's dispersion, relaxed 32 placings, and has a work of separation of 1.71 J/m² for this one", "HfO₂ ends, before relaxing and in one cell of its face, in O, O at 0.5 Å, Hf at 1.1 Å, Hf at 1.4 Å (the cut goes through a plane of O₂, and leaves it partly filled, with O)", "NiSi ends, before relaxing and in one cell of its face, in Si, Ni at 0.6 Å, Ni at 1.3 Å, Si at 1.9 Å"], "other_endings": [], "bonding": "shortest distance across 1.72 Å (Si–O, the film's atom first); contacts within 1.17 times their covalent radii and 0.7 Å of both atoms' shortest: Si–O 4.0 per nm² at 1.72–1.74 Å, Ni–O 4.0 per nm² at 1.99–2.09 Å, Si–Hf 4.0 per nm² at 2.76–2.91 Å, Ni–Hf 4.0 per nm² at 3.14–3.46 Å", "structure": {"cell_A": [[0.0, 5.037, 0.0], [-10.029, 0.0, 0.0], [0.0, 0.0, 46.08]], "symbols": "O O Hf Hf O O O O Hf Hf O O O O Hf Hf O O O O Hf Hf O O O O Hf Hf O O O O Hf Hf O O O O Hf Hf O O O O Hf Hf O O O O Hf Hf O O O O Hf Hf O O O O Hf Hf O O O O Hf Hf O O O O Hf Hf O O O O Hf Hf O O Si Ni Ni Si Si Ni Ni Si Si Ni Ni Si Si Ni Ni Si Si Ni Ni Si Si Ni Ni Si Si Ni Ni Si Si Ni Ni Si Si Ni Ni Si Si Ni Ni Si Si Ni Ni Si Si Ni Ni Si Si Ni Ni Si Si Ni Ni Si Si Ni Ni Si", "substrate_atoms": 84, "positions_from_the_learned_potential_A": [[-10.01, 3.82, 7.09], [-2.55, 1.13, 7.27], [-3.81, 2.53, 8.02], [-1.22, 4.99, 8.2], [-2.29, 3.43, 8.89], [-4.93, 1.29, 9.14], [-4.91, 3.79, 9.68], [-2.28, 0.84, 10.02], [-1.2, 2.52, 10.61], [-3.84, 5.01, 10.94], [-2.84, 3.27, 11.51], [-0.18, 1.26, 11.93], [-0.19, 3.77, 12.24], [-2.87, 0.69, 12.72], [-3.85, 2.52, 13.24], [-1.17, 0.0, 13.58], [-2.15, 3.21, 14.1], [-4.81, 1.26, 14.64], [-4.81, 3.78, 14.8], [-2.15, 0.69, 15.33], [-1.17, 2.52, 15.85], [-3.85, 0.0, 16.19], [-2.87, 3.21, 16.71], [-0.2, 1.26, 17.25], [-0.2, 3.78, 17.41], [-2.87, 0.69, 17.95], [-3.85, 2.52, 18.46], [-1.17, 0.0, 18.81], [-2.15, 3.21, 19.32], [-4.82, 1.26, 19.87], [-4.81, 3.78, 20.11], [-2.19, 0.73, 20.63], [-1.23, 2.54, 21.07], [-3.87, 5.03, 21.45], [-2.83, 3.3, 22.1], [-0.19, 1.27, 22.38], [-0.15, 3.81, 22.73], [-2.87, 0.8, 23.41], [-3.93, 2.52, 23.85], [-1.14, 0.08, 23.96], [-2.03, 3.39, 24.67], [-5.54, 1.62, 24.9], [-5.0, 3.82, 7.09], [-7.57, 1.13, 7.27], [-8.83, 2.53, 8.02], [-6.24, 4.99, 8.2], [-7.31, 3.43, 8.89], [-9.95, 1.29, 9.14], [-9.92, 3.79, 9.68], [-7.29, 0.84, 10.02], [-6.21, 2.52, 10.61], [-8.85, 5.01, 10.94], [-7.85, 3.27, 11.51], [-5.2, 1.26, 11.93], [-5.21, 3.77, 12.24], [-7.88, 0.69, 12.72], [-8.86, 2.52, 13.24], [-6.18, 0.0, 13.58], [-7.16, 3.21, 14.1], [-9.83, 1.26, 14.64], [-9.83, 3.78, 14.8], [-7.16, 0.69, 15.33], [-6.18, 2.52, 15.85], [-8.86, 0.0, 16.19], [-7.88, 3.21, 16.71], [-5.22, 1.26, 17.25], [-5.22, 3.78, 17.41], [-7.88, 0.69, 17.95], [-8.86, 2.52, 18.46], [-6.18, 0.0, 18.81], [-7.16, 3.21, 19.32], [-9.86, 1.26, 19.86], [-9.84, 3.77, 20.07], [-7.18, 0.74, 20.57], [-6.17, 2.5, 21.07], [-8.85, 5.03, 21.36], [-7.8, 3.3, 22.0], [-5.13, 1.29, 22.45], [-5.22, 3.81, 22.81], [-7.82, 0.81, 23.14], [-8.88, 2.43, 23.61], [-6.24, 5.03, 24.08], [-7.83, 3.75, 24.79], [-10.0, 1.35, 24.92], [-1.47, 0.89, 38.99], [-9.83, 4.45, 38.57], [-9.83, 1.89, 37.92], [-1.47, 3.42, 37.44], [-9.83, 0.21, 36.41], [-1.47, 1.77, 35.86], [-1.47, 4.27, 35.2], [-9.83, 2.71, 34.6], [-1.47, 0.9, 33.68], [-9.83, 4.37, 33.08], [-9.83, 1.85, 32.41], [-1.47, 3.42, 31.81], [-9.8, 0.18, 30.9], [-1.4, 1.77, 30.27], [-1.42, 4.31, 29.64], [-9.83, 2.73, 28.93], [-1.51, 0.97, 28.01], [-9.98, 4.38, 27.38], [-9.82, 1.93, 26.79], [-1.68, 3.27, 26.35], [-4.81, 0.89, 38.99], [-3.14, 4.45, 38.57], [-3.14, 1.89, 37.92], [-4.81, 3.42, 37.44], [-3.14, 0.21, 36.41], [-4.81, 1.77, 35.86], [-4.81, 4.27, 35.2], [-3.14, 2.71, 34.6], [-4.81, 0.9, 33.68], [-3.14, 4.37, 33.08], [-3.14, 1.85, 32.41], [-4.81, 3.42, 31.81], [-3.11, 0.2, 30.87], [-4.84, 1.74, 30.36], [-4.83, 4.26, 29.7], [-3.13, 2.74, 29.17], [-4.81, 0.84, 28.21], [-3.1, 4.42, 27.68], [-3.35, 1.97, 27.02], [-4.7, 3.74, 26.27], [-8.16, 0.89, 38.99], [-6.49, 4.45, 38.57], [-6.48, 1.89, 37.92], [-8.16, 3.42, 37.44], [-6.49, 0.21, 36.41], [-8.16, 1.77, 35.86], [-8.16, 4.27, 35.2], [-6.48, 2.71, 34.6], [-8.16, 0.9, 33.68], [-6.49, 4.37, 33.08], [-6.49, 1.85, 32.41], [-8.16, 3.42, 31.81], [-6.54, 0.19, 30.88], [-8.19, 1.77, 30.22], [-8.18, 4.3, 29.58], [-6.49, 2.69, 29.03], [-8.12, 0.86, 27.89], [-6.43, 4.38, 27.58], [-6.23, 1.92, 26.86], [-8.07, 3.44, 26.48]], "relaxed_positions_A": [[-10.01, 3.82, 7.09], [-2.55, 1.13, 7.27], [-3.81, 2.53, 8.02], [-1.22, 4.99, 8.2], [-2.29, 3.43, 8.89], [-4.93, 1.29, 9.14], [-4.91, 3.79, 9.68], [-2.28, 0.84, 10.02], [-1.2, 2.52, 10.61], [-3.84, 5.01, 10.94], [-2.84, 3.27, 11.51], [-0.18, 1.26, 11.93], [-0.19, 3.77, 12.24], [-2.87, 0.69, 12.72], [-3.85, 2.52, 13.24], [-1.17, 0.0, 13.58], [-2.15, 3.21, 14.1], [-4.81, 1.26, 14.64], [-4.81, 3.78, 14.8], [-2.15, 0.69, 15.33], [-1.17, 2.52, 15.85], [-3.85, 0.0, 16.19], [-2.87, 3.21, 16.71], [-0.2, 1.26, 17.25], [-0.2, 3.78, 17.41], [-2.87, 0.69, 17.95], [-3.85, 2.52, 18.46], [-1.17, 0.0, 18.81], [-2.15, 3.21, 19.32], [-4.81, 1.26, 19.83], [-4.8, 3.78, 20.08], [-2.17, 0.71, 20.59], [-1.22, 2.53, 21.09], [-3.84, 5.02, 21.48], [-2.83, 3.27, 22.06], [-0.18, 1.24, 22.34], [-0.14, 3.79, 22.72], [-2.85, 0.78, 23.32], [-3.96, 2.47, 23.89], [-1.15, 0.07, 23.96], [-2.03, 3.39, 24.59], [-5.71, 1.66, 24.81], [-5.0, 3.82, 7.09], [-7.57, 1.13, 7.27], [-8.83, 2.53, 8.02], [-6.24, 4.99, 8.2], [-7.31, 3.43, 8.89], [-9.95, 1.29, 9.14], [-9.92, 3.79, 9.68], [-7.29, 0.84, 10.02], [-6.21, 2.52, 10.61], [-8.85, 5.01, 10.94], [-7.85, 3.27, 11.51], [-5.2, 1.26, 11.93], [-5.21, 3.77, 12.24], [-7.88, 0.69, 12.72], [-8.86, 2.52, 13.24], [-6.18, 0.0, 13.58], [-7.16, 3.21, 14.1], [-9.83, 1.26, 14.64], [-9.83, 3.78, 14.8], [-7.16, 0.69, 15.33], [-6.18, 2.52, 15.85], [-8.86, 0.0, 16.19], [-7.88, 3.21, 16.71], [-5.22, 1.26, 17.25], [-5.22, 3.78, 17.41], [-7.88, 0.69, 17.95], [-8.86, 2.52, 18.46], [-6.18, 0.0, 18.81], [-7.16, 3.21, 19.32], [-9.83, 1.25, 19.82], [-9.84, 3.76, 20.05], [-7.16, 0.72, 20.54], [-6.13, 2.49, 21.1], [-8.83, 5.01, 21.37], [-7.81, 3.25, 21.96], [-5.13, 1.26, 22.42], [-5.23, 3.78, 22.78], [-7.83, 0.75, 23.1], [-8.86, 2.4, 23.61], [-6.24, 4.98, 24.12], [-7.87, 3.76, 24.78], [-10.02, 1.37, 24.88], [-1.47, 0.9, 38.97], [-9.83, 4.46, 38.55], [-9.82, 1.9, 37.9], [-1.47, 3.44, 37.42], [-9.83, 0.22, 36.39], [-1.47, 1.79, 35.84], [-1.47, 4.29, 35.18], [-9.82, 2.72, 34.58], [-1.47, 0.91, 33.66], [-9.83, 4.38, 33.06], [-9.83, 1.86, 32.39], [-1.47, 3.43, 31.79], [-9.81, 0.2, 30.86], [-1.41, 1.79, 30.26], [-1.43, 4.32, 29.61], [-9.83, 2.73, 28.91], [-1.52, 1.0, 27.97], [-10.05, 4.38, 27.34], [-9.8, 1.93, 26.78], [-1.71, 3.22, 26.27], [-4.81, 0.9, 38.97], [-3.14, 4.46, 38.55], [-3.14, 1.9, 37.9], [-4.81, 3.44, 37.42], [-3.14, 0.22, 36.39], [-4.81, 1.79, 35.84], [-4.81, 4.29, 35.18], [-3.14, 2.72, 34.58], [-4.81, 0.91, 33.66], [-3.14, 4.38, 33.06], [-3.14, 1.86, 32.39], [-4.81, 3.43, 31.79], [-3.12, 0.21, 30.84], [-4.85, 1.76, 30.32], [-4.81, 4.27, 29.66], [-3.14, 2.72, 29.09], [-4.8, 0.85, 28.14], [-3.04, 4.43, 27.63], [-3.36, 1.96, 26.93], [-4.66, 3.75, 26.23], [-8.15, 0.9, 38.97], [-6.48, 4.46, 38.55], [-6.48, 1.9, 37.9], [-8.15, 3.44, 37.42], [-6.48, 0.22, 36.39], [-8.15, 1.79, 35.84], [-8.15, 4.29, 35.18], [-6.48, 2.72, 34.58], [-8.15, 0.91, 33.66], [-6.48, 4.38, 33.06], [-6.48, 1.86, 32.39], [-8.15, 3.43, 31.79], [-6.53, 0.19, 30.84], [-8.17, 1.79, 30.19], [-8.2, 4.31, 29.55], [-6.47, 2.71, 28.98], [-8.12, 0.84, 27.83], [-6.42, 4.4, 27.53], [-6.24, 1.94, 26.81], [-8.11, 3.51, 26.48]], "largest_force_eV_per_A": 0.034}, "notes_on_the_results": {"warnings": ["HfO₂'s bare levels, and so the dipole, are those of its partly filled plane, and may be far from a real surface's. So may the line-up, where the crystals hardly bond."]}, "run_times": ["structure search with the learned potential PET-MAD and D3 (144 atoms): 244 s on 16 vCPUs (AMD EPYC).", "r²SCAN+rVV10 potentials and edges of a bulk crystal in our DFT code (12 atoms): 10 s on 16 vCPUs (Intel Xeon).", "HSE06 band edges of a bulk crystal in our DFT code (12 atoms): 11 s on 16 vCPUs (AMD EPYC).", "r²SCAN+rVV10 relaxation of a slab in our DFT code, 3 runs (60 to 144 atoms): 84 to 1,036 s each on 16 vCPUs (AMD EPYC, Intel Xeon).", "r²SCAN+rVV10 single point of a slab in our DFT code, 3 runs (60 to 144 atoms): 53 to 375 s each on 16 vCPUs (AMD EPYC)."]}